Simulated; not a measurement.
{"formula": "Ba3Pt2Sn7", "space_group": "Cmmm", "property": "Bader charges", "method": {"name": "r²SCAN, with Bader's analysis of the density", "program": "our DFT code", "known_error": "In our tests on over 100 crystals, our DFT code's and VASP's mean charges of an element differed by 0.01 e in the median, and by about 0.3 e at most, in perchlorates, where our DFT code's match a calculation with all the electrons."}, "notes": ["Sites are numbered by element in the order of the structure's list, and are given only where an element's atoms differ by 0.05 e or more.", "A Bader charge is not an oxidation state: in a salt it's usually smaller, and in an alloy it also counts how the atoms share the space.", "Our own script averages the atoms' charges, and gives any maximum of the density on a bond between two like atoms of a non-metal or metalloid to those atoms.", "Electrons between the atoms, as in an electride, count as an atom's unless the density has a maximum there.", "The values leave out spin–orbit coupling."], "values": {"mean_charges_e": {"Ba": 1.21, "Pt": -1.31, "Sn": -0.15}, "charges_of_unlike_sites_e": {"Ba1": 1.11, "Ba2": 1.27, "Sn1": -0.29, "Sn2": -0.45, "Sn3": 0.06, "Sn4": 0.02}, "mean_basin_volumes_Å3": {"Ba": 26.9, "Pt": 28.1, "Sn": 29.7}}, "structure": {"cell": {"a": 4.818, "b": 29.121, "c": 4.918}, "sites": [["Ba", "2a", 0, 0, 0], ["Ba", "4j", 0, 0.3187, 0.5], ["Pt", "4i", 0, 0.129, 0], ["Sn", "2c", 0.5, 0, 0.5], ["Sn", "4i", 0, 0.2206, 0], ["Sn", "4i", 0, 0.4135, 0], ["Sn", "4j", 0, 0.0863, 0.5]], "relaxed_in": "r²SCAN", "starting_structure": "a guess, made by putting other elements into a known structure and scaling its cell"}, "ground_state": {"method": "r²SCAN", "program": "our DFT code", "energy_above_hull_meV_per_atom": 87, "magnetic_order": "none"}, "run_times": {"this_property": ["Our DFT code, r²SCAN single point with Bader charges (12 atoms, 280 k-points): 23 s on 16 vCPUs (Intel Xeon)."]}}